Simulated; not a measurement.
{"series": "N₂ molecules in amorphous In–Ga–Zn oxide (In:Ga:Zn = 1:3:2)", "what_changes": "the site", "about": "These values are gathered from the members' own records, and the series may have further members that aren't given here. A pair of members is compared in the methods that have both. The methods disagree on it if two put it in opposite orders, each by more than any stated margin, and it's otherwise too close to tell if one is within that margin. Signs are counted likewise. A percentage is null where the mean size is within the margin. Agreement between methods doesn't show that they're right.", "quantities": [{"quantity": "the barrier of the lowest hop found at charge 0 (N₂ moves to another place), in eV", "methods_and_checks": ["Plane-wave PAW DFT in our DFT code, in periodic amorphous cells of about 72 metal atoms that a learned potential quenched and r²SCAN relaxed. r²SCAN found the structures, and the hybrids are single points there. DD-PBE0 has 1/ε∞ of exact exchange, and HISS is a double range-separated hybrid. Each site is an O that was chosen beside its cell's widest void. \"HSE06, relaxed\" is no single point, but has each structure converged again in HSE06. At each charge DFT relaxed starting structures about the site. Where a first round of those gave a form of the wanted sort, with an even number of electrons, a learned potential proposed more. The lowest form of that sort was taken, which needn't be the lowest in the cell. Where hops were searched, it then settled, step by step, into any lower minimum that it reaches with its charge kept, either over less than 0.2 eV or, if that minimum is no hop away, by a way no higher than its lowest hop. The film wasn't annealed about it. Only whole, neutral N₂ was searched. The first starts lay within about 3.5 Å of the chosen O, and were followed wherever they relaxed to. No dispersion correction was added, which would lower a molecule's energy in the film. Its turning and rattling are treated as harmonic vibrations, which is crude in a wide void. A hop moves the defect by over 1.5 Å, or changes which anions are bonded to each other. It keeps its charge all the way, and in r²SCAN has a barrier back of at least 0.15 eV. Ways on which the charge leaves for a band weren't aimed at, and don't count. A hop may only cross the void that it's in, and leaving that can take several times as much, so the lowest doesn't show how mobile it is. It starts beside its cell's widest void, so the barriers to leaving that are probably higher than those between narrower places. A hop's barrier is r²SCAN's highest saddle over the start, with no zero-point energy or correction for images. Where it has several, those within 0.1 eV of that one were tested too, and some lower ones, as where its prefactor is large. Its rate adds the waiting time over any of them that lengthens the wait by a quarter or more in some method. An untested one may still be the slowest. A rate is along that one way, and counts no time in any minimum but the start. A hop's end may fall further. A single hop may be undone, so these aren't the activation energies of diffusion. A hop is a site's lowest of its sort in r²SCAN, even where the defect would sooner ionise. A site has no value where none of that sort was converged, and may have none where its search suggests a lower one, so those that have one needn't be typical. Nor has it one in a method in which the hop is shallow, with a filled level at its start or a counted saddle over the conduction edge or within 0.3 eV of it. Of a site's hops that end with the same sort of bonds among anions, only the lowest counts, and none does where a lower way was left unjoined. At 14 sites of seven such defects in two compositions, r²SCAN's search was repeated with about twice the starts and paths. Two, of F and Cl in an O's place, found lower starts and hadn't ended. Of the others' 14 lowest barriers, eight stayed within 0.05 eV, and six fell, by 3 to 23%, so a lower hop is often missed. Converged again in cells four times as large, in r²SCAN at the lower cutoff, 13 barriers moved by 0.06 eV (root mean square; 4% of their mean), and one of them by about 20%. Another, which moves 26 atoms, didn't converge there. At the same structures, 94 r²SCAN barriers, none of them O₂'s, differed in VASP by 0.05 eV (root mean square; 4% of their mean), and the oxide ion's by 9%. Against the RPA at the same structures, 131 barriers of F, Cl, N₂ and the oxide ion differed by 8% in r²SCAN, 4% in HSE06, 5% in DD-PBE0 and 14% in HISS (root mean squares, over their mean of 1.3 eV). These defects' prefactors weren't tested, and nor was the harmonic approximation. We know of no measured barrier or rate that is surely this defect's, so these values are unchecked."], "members": [{"member": "cell 1, site 150", "r²SCAN": 2.79, "HSE06": 2.83, "DD-PBE0": 2.82, "HISS": 2.9, "HSE06, relaxed": 2.82}, {"member": "cell 2, site 167", "r²SCAN": 2.46, "HSE06": 2.6, "DD-PBE0": 2.62, "HISS": 2.75, "HSE06, relaxed": 2.6}, {"member": "cell 3, site 118", "r²SCAN": 1.76, "HSE06": 1.83, "DD-PBE0": 1.82, "HISS": 1.87}, {"member": "cell 4, site 124", "r²SCAN": 2.32, "HSE06": 2.35, "DD-PBE0": 2.33, "HISS": 2.29, "HSE06, relaxed": 2.34}, {"member": "cell 5, site 132", "r²SCAN": 0.49, "HSE06": 0.52, "DD-PBE0": 0.52, "HISS": 0.55}, {"member": "cell 6, site 90", "r²SCAN": 1.87, "HSE06": 1.88, "DD-PBE0": 1.88, "HISS": 1.92, "HSE06, relaxed": 1.87}, {"member": "cell 7, site 107", "r²SCAN": 0.28, "HSE06": 0.32, "DD-PBE0": 0.32, "HISS": 0.33, "HSE06, relaxed": 0.32}, {"member": "cell 8, site 149", "r²SCAN": 1.66, "HSE06": 1.8, "DD-PBE0": 1.84, "HISS": 1.96, "HSE06, relaxed": 1.8}], "agreement": {"margin": 0.05, "all methods": {"on_each_member's_sign": {"agree": 8, "disagree": 0}, "on_each_pair's_order": {"agree": 25, "disagree": 1, "too_close_to_tell": 2}}, "HSE06 against r²SCAN": {"on_each_member's_sign": {"agree": 8, "disagree": 0}, "on_each_pair's_order": {"agree": 26, "disagree": 0, "too_close_to_tell": 2}, "mean_difference": 0.0625, "mean_absolute_difference_as_percent_of_the_mean_size": 3.7, "mean_absolute_difference_in_changes_between_members_as_percent_of_their_mean_size": 5.4}, "DD-PBE0 against r²SCAN": {"on_each_member's_sign": {"agree": 8, "disagree": 0}, "on_each_pair's_order": {"agree": 26, "disagree": 0, "too_close_to_tell": 2}, "mean_difference": 0.065, "mean_absolute_difference_as_percent_of_the_mean_size": 3.8, "mean_absolute_difference_in_changes_between_members_as_percent_of_their_mean_size": 6.9}, "HISS against r²SCAN": {"on_each_member's_sign": {"agree": 8, "disagree": 0}, "on_each_pair's_order": {"agree": 25, "disagree": 1, "too_close_to_tell": 2}, "mean_difference": 0.118, "mean_absolute_difference_as_percent_of_the_mean_size": 7.3, "mean_absolute_difference_in_changes_between_members_as_percent_of_their_mean_size": 12.7}, "HSE06, relaxed against r²SCAN": {"on_each_member's_sign": {"agree": 6, "disagree": 0}, "on_each_pair's_order": {"agree": 15, "disagree": 0}, "mean_difference": 0.0617, "mean_absolute_difference_as_percent_of_the_mean_size": 3.3, "mean_absolute_difference_in_changes_between_members_as_percent_of_their_mean_size": 6.9}}}, {"quantity": "the formation energy at charge 0, in eV", "methods_and_checks": ["Plane-wave PAW DFT in our DFT code, in periodic amorphous cells of about 72 metal atoms that a learned potential quenched and r²SCAN relaxed. r²SCAN found the structures, and the hybrids are single points there. DD-PBE0 has 1/ε∞ of exact exchange, and HISS is a double range-separated hybrid. Each site is an O that was chosen beside its cell's widest void. \"HSE06, relaxed\" is no single point, but has each structure converged again in HSE06. At each charge DFT relaxed starting structures about the site. Where a first round of those gave a form of the wanted sort, with an even number of electrons, a learned potential proposed more. The lowest form of that sort was taken, which needn't be the lowest in the cell. Where hops were searched, it then settled, step by step, into any lower minimum that it reaches with its charge kept, either over less than 0.2 eV or, if that minimum is no hop away, by a way no higher than its lowest hop. The film wasn't annealed about it. Only whole, neutral N₂ was searched. The first starts lay within about 3.5 Å of the chosen O, and were followed wherever they relaxed to. No dispersion correction was added, which would lower a molecule's energy in the film. Its turning and rattling are treated as harmonic vibrations, which is crude in a wide void. A formation energy counts from the free molecule at rest. A site that has no such form, as one that traps nothing, has no value. At 30 sites of ten such defects in three compositions, r²SCAN's search was repeated with up to twice the starts and other random shakes. Of their 55 forms, 51 kept their energy within 0.05 eV. The other four differed by 0.3 to 0.5 eV (20 to 35% of r²SCAN's mean gap), two each way, so a search can miss a lower form. In cells four times as large, relaxed again in r²SCAN at the lower cutoff and with no new search, 55 formation energies moved by 0.13 eV, and 39 levels by 0.12 (root mean squares; both about 9% of that gap). Those of charged added O, of two holes and of two trapped electrons moved by up to 0.5. At the same structures, 16 r²SCAN levels differed in VASP by 0.04 eV, and 47 formation energies by 0.08 (root mean squares; 3 and 6% of that gap). No energy or level of this defect in an amorphous film was compared with a measurement, so those and their trends with composition are unchecked."], "members": [{"member": "cell 1, site 150", "r²SCAN": 1.03, "HSE06": 1.42, "DD-PBE0": 1.37, "HISS": 1.28, "HSE06, relaxed": 1.42}, {"member": "cell 2, site 167", "r²SCAN": 0.75, "HSE06": 1.14, "DD-PBE0": 1.11, "HISS": 1.03, "HSE06, relaxed": 1.14}, {"member": "cell 3, site 118", "r²SCAN": 0.83, "HSE06": 1.26, "DD-PBE0": 1.22, "HISS": 1.12, "HSE06, relaxed": 1.26}, {"member": "cell 4, site 124", "r²SCAN": 0.66, "HSE06": 1.03, "DD-PBE0": 1.0, "HISS": 0.93, "HSE06, relaxed": 1.03}, {"member": "cell 5, site 132", "r²SCAN": 0.54, "HSE06": 0.91, "DD-PBE0": 0.87, "HISS": 0.79, "HSE06, relaxed": 0.91}, {"member": "cell 6, site 90", "r²SCAN": 1.49, "HSE06": 1.94, "DD-PBE0": 1.9, "HISS": 1.83, "HSE06, relaxed": 1.96}, {"member": "cell 7, site 107", "r²SCAN": 0.87, "HSE06": 1.21, "DD-PBE0": 1.17, "HISS": 1.08, "HSE06, relaxed": 1.21}, {"member": "cell 8, site 149", "r²SCAN": 1.15, "HSE06": 1.53, "DD-PBE0": 1.5, "HISS": 1.45, "HSE06, relaxed": 1.53}], "agreement": {"margin": 0.05, "all methods": {"on_each_member's_sign": {"agree": 8, "disagree": 0}, "on_each_pair's_order": {"agree": 26, "disagree": 0, "too_close_to_tell": 2}}, "HSE06 against r²SCAN": {"on_each_member's_sign": {"agree": 8, "disagree": 0}, "on_each_pair's_order": {"agree": 27, "disagree": 0, "too_close_to_tell": 1}, "mean_difference": 0.39, "mean_absolute_difference_as_percent_of_the_mean_size": 42.6, "mean_absolute_difference_in_changes_between_members_as_percent_of_their_mean_size": 11.4}, "DD-PBE0 against r²SCAN": {"on_each_member's_sign": {"agree": 8, "disagree": 0}, "on_each_pair's_order": {"agree": 27, "disagree": 0, "too_close_to_tell": 1}, "mean_difference": 0.353, "mean_absolute_difference_as_percent_of_the_mean_size": 38.5, "mean_absolute_difference_in_changes_between_members_as_percent_of_their_mean_size": 11.4}, "HISS against r²SCAN": {"on_each_member's_sign": {"agree": 8, "disagree": 0}, "on_each_pair's_order": {"agree": 26, "disagree": 0, "too_close_to_tell": 2}, "mean_difference": 0.274, "mean_absolute_difference_as_percent_of_the_mean_size": 29.9, "mean_absolute_difference_in_changes_between_members_as_percent_of_their_mean_size": 12.9}, "HSE06, relaxed against r²SCAN": {"on_each_member's_sign": {"agree": 8, "disagree": 0}, "on_each_pair's_order": {"agree": 27, "disagree": 0, "too_close_to_tell": 1}, "mean_difference": 0.392, "mean_absolute_difference_as_percent_of_the_mean_size": 42.9, "mean_absolute_difference_in_changes_between_members_as_percent_of_their_mean_size": 12.8}}}]}